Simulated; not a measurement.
{"reaction": "Pt(CH3)2(CO) + N2O → PtO(CH3)2(CO) + N2", "what": "Oxidation in the gas: N2O gives its O to the metal.", "about": "One reaction of two uncharged molecules in the gas. The first is a precursor for atomic layer or chemical vapour deposition, a fragment of one or the product of its earlier exchanges, and the other a co-reactant, etchant, by-product or radical that it may meet. Such reactions run where doses overlap, and are only analogues of those on a surface. The reaction was listed by rule, so the same pair may react faster in another way, and its molecules may never have been made. Each is taken as a monomer, though some, such as BH3 and many of Al's, dimerise. Formulas show which atoms are joined, and no multiple bonds.", "method": {"program": "PySCF 2.15.1, in Gaussian basis sets with density fitting. Elements beyond Kr have scalar-relativistic core potentials, and lighter ones no relativity.", "search": "The learned potential OrbMol-v2 searched each molecule's shapes, conformers and spins. It sought the path from random guesses with the bonds half made, and by drawing the free molecules together, and followed each saddle down on both sides. Isomers of one complex are taken to interconvert freely.", "structures": "The lowest few forms of each molecule and the lowest path's saddles were relaxed in ωB97X-D3(BJ), in def2-TZVP with def2-SVP on C and H. So were that path's intermediates, and the reactants' complex and the deepest one where the potential binds them by over 34 kJ/mol, in one whole spin. That functional also gave the harmonic vibrations (by finite differences), the dipoles, the Mayer bond orders and the Hirshfeld charges, whose free atoms are spherical, spin-restricted Hartree–Fock ones.", "energies": "Single points on those structures in def2-TZVPD, with no counterpoise correction. ωB97M-V is the main method, and each molecule has the spin that is lowest in it. Open shells are unrestricted, and so is a singlet saddle, pair's complex or molecule with a partly filled d shell, where ωB97X-D3(BJ) finds that lower. Those states were tested for stability only in that functional, from which the others start. The d⁰ molecules of Cr, Ru and Os were tested too, unless a doubt says otherwise, but are taken as open shells only where all four functionals prefer that by 8 kJ/mol or more, since exact exchange favours it. Other singlet molecules are restricted and untested. r²SCAN has no exact exchange, and usually puts barriers too low. Spin–orbit coupling is left out, but for the levels of free O, OH and halogen atoms, which are from separate first-order PBE0 runs in our DFT code.", "CCSD(T)": "On restricted Hartree–Fock orbitals with a frozen core, in def2-TZVPP, plus MP2's change on going to def2-QZVPP. It isn't extrapolated to a complete basis. Transition metals' outer s and p shells, and the d shells of Ga to Br and In to I, are correlated in these valence bases with no counterpoise correction, which overbinds their saddles and complexes (by up to 26 kJ/mol, or 39%, in a few tests in MP2).", "thermal_terms": "Ideal gases at 1 bar, of rigid rotors with unscaled harmonic vibrations, each in one conformer. The entropy of modes under about 100 cm⁻¹ is damped by Grimme's formula. All the methods share these terms.", "rates": "Transition-state theory from the free reactants over each saddle, with Eckart's tunnelling. That is in series with their meeting, as hard spheres 5 Å across, and with the products' parting, by detailed balance with such a meeting (or for a single product, with its falling apart at kT/h). They're forward rates, in the limit of high pressure, with any complex in a steady state. An error of 10 kJ/mol changes one eightfold at 300 °C. The shared entropies' error can be tenfold too, and isn't in the spread."}, "known_errors": ["Against measurements on small molecules, ωB97M-V missed three of our five marks. Its reaction enthalpies are off by 7 kJ/mol on average (8%) in 27 cases with no transition metal, which passed, and by 20 (24%) in 14 with one, which missed. Its 16 rates of abstraction are off threefold on average, which passed. Its 12 other rates are off twentyfold, and their changes between like cases by 106%, which missed. The worst are its only two of transition metals: Ti(NMe2)4 with NH3 is ten million times too slow, for no known reason, and Fe(CO)4 with H2, which changes spin, 20,000 times too fast. Its 20 activation energies are off by 7 kJ/mol (42%), which missed. In that order CCSD(T), which lacks that Ti case, is off by 6%, 16%, elevenfold, eightfold and 21%. Four more cases have no calculated rate. Nearly all the rates are of silanes and germanes, and none is of Mo, W, Ru, Rh or Ir, nor of an exchange between centres, a silylation, an addition to an oxo or a transfer of O.", "In 47 random cases with a rate, most of them small, a separate search from other random starts gave one over ten times higher in 1 (2%), by 300,000 times, and over ten times lower in 2.", "DFT refines only the potential's lowest saddle for a stage, unless that fails. "], "molecules": {"Pt(CH3)2(CO)": {"spin": "singlet", "charges_e": ["Pt +0.26"], "dipole_D": 0.63, "symmetry_number": 1}, "N2O": {"spin": "singlet", "reacting_bonds": ["N–O 1.18 Å, order 1.74"], "charges_e": ["N +0.22"], "dipole_D": 0.16, "symmetry_number": 1}, "PtO(CH3)2(CO)": {"spin": "singlet", "other_spins_over_it_kJ_mol": {"triplet": {"ωB97M-V": 42.8, "PBE0-D3(BJ)": 54.4, "r²SCAN-D4": 69.7}}, "reacting_bonds": ["Pt–O 1.76 Å, order 1.54"], "charges_e": ["Pt +0.50"], "dipole_D": 4.07, "symmetry_number": 1}, "N2": {"spin": "singlet", "dipole_D": 0.0, "symmetry_number": 2}}, "reaction_enthalpy_at_298_K_kJ_mol": {"ωB97M-V": -50.3, "PW6B95-D3(BJ)": -39.4, "PBE0-D3(BJ)": -28.3, "r²SCAN-D4": -58.0, "CCSD(T)": -97.9, "range": "69.6 kJ/mol, 127% of their mean size", "signs": "agree"}, "of_which_zero_point_kJ_mol": -2.5, "reaction_entropy_at_298_K_J_mol_K": -6.1, "ωB97M-V_reaction_free_energy_at_1_bar_kJ_mol": {"100 °C": -48.2, "200 °C": -48.0, "300 °C": -48.0, "400 °C": -48.0}, "paths": [{"whole_spin": "singlet", "tries": 640, "path": "The lowest found. A lower one may exist.", "stages": [{"saddle_between": "the reactants' complex and the products' complex, by descents in DFT", "imaginary_mode_cm-1": "684i", "enthalpy_over_the_free_reactants_at_298_K_kJ_mol": {"ωB97M-V": 136.2, "PW6B95-D3(BJ)": 145.3, "PBE0-D3(BJ)": 152.4, "r²SCAN-D4": 121.0, "CCSD(T)": 116.6, "range": "35.8 kJ/mol, 27% of their mean size", "signs": "agree"}, "of_which_zero_point_kJ_mol": -6.2, "entropy_at_298_K_J_mol_K": -133.9, "parting": ["N–O 1.66 Å, order 0.49"], "forming": ["Pt–O 1.97 Å, order 0.80"], "charge_on_the_first_reactants_atoms_e": 0.06, "structure_Å": "Pt 0.00 0.00 0.00; C 0.08 1.93 -0.65; H 1.01 2.12 -1.22; H -0.02 2.68 0.15; H -0.77 2.05 -1.35; C 0.99 -0.52 -1.72; H 0.96 -1.62 -1.86; H 0.56 -0.04 -2.61; H 2.05 -0.22 -1.65; C -1.02 0.55 1.59; O -1.64 0.91 2.47; N 0.22 -4.02 -0.24; N 0.25 -3.17 0.45; O 0.64 -1.62 0.91"}]}], "rates": {"°C": [100, 200, 300, 400], "log10_rate_constant_cm3_per_molecule_and_s": {"ωB97M-V": [-32.4, -28.3, -25.6, -23.6], "PW6B95-D3(BJ)": [-33.7, -29.3, -26.4, -24.3], "PBE0-D3(BJ)": [-34.7, -30.1, -27.0, -24.9], "r²SCAN-D4": [-30.3, -26.6, -24.2, -22.4], "CCSD(T)": [-29.7, -26.1, -23.8, -22.1], "range": [5.0, 4.0, 3.2, 2.8]}, "ωB97M-V_log10_chance_per_collision": [-23.0, -18.9, -16.2, -14.3], "ωB97M-V_limited_at_300_°C_by": "a saddle", "ωB97M-V_tunnelling_factor_at_the_highest_saddle": [1.4, 1.2, 1.1, 1.1]}, "doubts": ["N2O's saddles are easily missed. In 49 such reactions of carbonyls, half as many tries again raised three rates (6%) by two to six powers of ten, so a far faster path may exist.", "Some of these results are doubtful; see the notes after them."], "notes_on_the_results": {"doubts": ["DFT didn't confirm the potential's lowest saddle for a stage of the singlet path, so the one given is from its next, which was up to 39 kJ/mol higher."]}, "run_times": ["search over shapes, conformers and spins, with the learned potential OrbMol-v2, 4 runs (2 to 12 atoms): 12 to 74 s each on 4 vCPUs (AMD EPYC, Intel Xeon).", "ωB97X-D3(BJ) relaxations and vibrations, and single points in four functionals, in PySCF, 2 runs (11 to 12 atoms): 239 to 1,507 s each on 8 vCPUs (AMD EPYC, Intel Xeon).", "ωB97X-D3(BJ) relaxations and vibrations, and single points in four functionals, in PySCF, 2 runs (2 to 3 atoms): 9 to 39 s each on 4 vCPUs (AMD EPYC).", "search for a reaction's path, with the learned potential OrbMol-v2, 3 runs (14 atoms): 559 to 1,092 s each on 16 vCPUs (AMD EPYC).", "ωB97X-D3(BJ) saddle search and vibrations, and single points in four functionals, in PySCF (14 atoms): 3,738 s on 8 vCPUs (AMD EPYC).", "ωB97X-D3(BJ) relaxation of a complex, its vibrations, and single points in four functionals, in PySCF (14 atoms): 901 s on 8 vCPUs (AMD EPYC).", "CCSD(T) in a triple-zeta basis, and MP2 in that and a quadruple-zeta one, in PySCF (14 atoms): 2,903 s on 32 vCPUs (AMD EPYC).", "CCSD(T) in a triple-zeta basis, and MP2 in that and a quadruple-zeta one, in PySCF, 2 runs (11 to 12 atoms): 671 to 1,409 s each on 16 vCPUs (AMD EPYC).", "CCSD(T) in a triple-zeta basis, and MP2 in that and a quadruple-zeta one, in PySCF, 2 runs (2 to 3 atoms): 11 to 19 s each on 4 vCPUs (AMD EPYC)."]}